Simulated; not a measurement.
{"film": "amorphous Sn–Zn oxide (Sn:Zn = 1:2)", "defect": "an oxygen vacancy", "series": "Oxygen vacancies in amorphous Sn–Zn oxide (Sn:Zn = 1:2), from site to site", "method": "Plane-wave PAW DFT in our DFT code, at the one k-point (¼, ¼, ¼) and at the film's own fixed lattice. r²SCAN found the structures, with the middle of a smooth cutoff at 330 eV in the searches and then at 540 eV. HSE06, DD-PBE0 and HISS are single points at those structures, at 510 eV. DD-PBE0 has 1/ε∞ = 0.269 of exact exchange, by the film's calculated ε∞, and HISS is a double range-separated hybrid. An even number of electrons was relaxed without spin, and then tested for a lower magnetic state in r²SCAN, but in the hybrids only at saddles with a narrow gap. \"HSE06, relaxed\" is no single point, but has each structure converged again in HSE06. At each charge DFT relaxed starting structures about the site, and for a full shell that stayed there a learned potential proposed more. The lowest form at the site was taken, which needn't be the lowest in the cell. Where hops were searched, it then settled, step by step, into any lower minimum that it reaches with its electrons kept, either over less than 0.2 eV or, if that minimum is no hop away, by a way no higher than its lowest hop. Values are for the settled form unless they say otherwise. A vacancy lies at that O site of the perfect film which is left over when all O are matched to those by the least movement, so it can move while trapped electrons stay on some of the same metals. An ionised one often settles at another site, and its main level then includes that move. Annealing, which wasn't done, would let an ionised one find lower sites and the glass close up further about it, and so raise its levels. Where no other start held two electrons, some moved metals or an O by 1 to 3 Å to make room for them, and how fast such a form arises is unknown. A hop moves an O or H by over 1.5 Å to another site, or changes what an H is bonded to. It keeps any trapped electrons at every minimum and saddle on its way, and in r²SCAN has a barrier back of at least 0.15 eV. Its barrier is r²SCAN's highest saddle over the start, with no zero-point energy or correction for images. Where it has several, those within 0.1 eV of that one were tested too, and some lower ones, as where its prefactor is large. Its rate adds the waiting time over any of them that lengthens the wait by a quarter or more in some method. An untested one may still be the slowest. A rate is along that one way, and counts no time in any minimum but the start. A hop's end may fall further. A single hop may be undone, so these aren't the activation energies of diffusion. Climbing-image nudged elastic bands (NEBs) ran towards the likeliest neighbouring minima. A saddle was sought at each hump, and any that converged was relaxed down both sides, until saddles, or NEBs with no hump, joined the two ends, or a few rounds had run. The lowest hops found are given, with each sort of end in turn. Rates are from harmonic transition-state theory with quantum modes and no thermal expansion, times Skodje and Truhlar's tunnelling factor for a parabolic barrier. A prefactor is one saddle's rate divided by exp(−barrier/kT), so it includes the zero-point energy, which the barrier leaves out. Every method's rate has r²SCAN's prefactor, in which any other mode within 15 cm⁻¹ of zero counts as 15. The modes are the whole cell's, at the lower cutoff. Structures and charges are r²SCAN's. A metal counts as bonded to O and to H within 2.6 and 2.35 Å for Sn and 2.5 and 2.25 Å for Zn. A bond to O is broken or made if it passes that by 0.15 Å on both sides. Coordinates are in Å from the O, the vacant site, the H or the middle of two H.", "film's_making": "The film is modelled by 6 cubic and periodic cells of 154 atoms, with no surface and no hydrogen of their own. They're fully oxidised (Sn at +4, Zn at +2), so no cation dopes them, and they have no carriers. A learned potential cooled each from a melt, at 30 K/ps from 1,900 to 700 K, at no pressure. Its cations began mixed at random, and cells so small can't show whether they would separate. 1 more of this film's cells was dropped for beginning to crystallise. r²SCAN relaxed the cells to zero pressure, though a cube keeps a shear stress, mostly of 1 to 2 GPa, and aged them: it put a vacancy (neutral, and +2) or a proton at each O, or a hydride beside each metal atom, relaxed, undid that and relaxed again, and kept forms that were over 0.04 eV lower with no O–O or metal–metal bond. A wider search can still find lower ones. A sputtered or ALD film isn't made so, and its structure may differ.", "known_errors": "A random sample of defects was repeated, across some tens of amorphous oxides of In or Sn with various other cations. At the same structures, 55 r²SCAN barriers differed in VASP by 0.04 eV (root mean square; 5% of their mean). Against the RPA at the same structures, 227 barriers differed by 14% of their mean in r²SCAN, 8% in HSE06, 7% in DD-PBE0 and 18% in HISS (root mean squares). On average r²SCAN's were 7% lower, and HISS's 7% higher. The following tests are of the same methods in amorphous In–Ga–Zn oxides, and not in this film. At 34 sites r²SCAN's search was repeated with twice the effort and another seed. Of their 50 lowest barriers, 37 stayed within 0.05 eV. The rest moved by a median of 24%, and three several-fold, mostly as the defect began in another form. At the full cutoff and with opposite finite differences, 12 hops' r²SCAN prefactors moved by 0.08 of a decade (root mean square; 20%), but the harmonic approximation itself wasn't tested. Converged again in cells eight times as large, in r²SCAN at the lower cutoff, 61 barriers moved by 0.10 eV (root mean square; 12% of their mean), and most where the defect rearranges the film widely. Nine more had saddles whose filled level lay over r²SCAN's conduction edge or within 0.3 eV of it, and at least four of those ionised. Even with their electrons kept at the defect, the nine fell by 25% on average (17% in HSE06 at those structures), and two by over 75%. ", "lab_check": "Nothing that this method gives for defects in this film has been checked against measurements. Against six measured amorphous oxides with Sn or Mg, HSE06's gaps were on average 31% too narrow, and HISS's and DD-PBE0's 12 and 15% off (root mean squares). What follows is of the same method in oxides of In, Ga and Zn alone. We found no measured barrier or rate that is known to be this defect's, so these values are unchecked. Models of films' anneals and transistors' drift that were built on like calculations have missed their tests against measurements.", "cell": {"atoms": "Sn22 Zn44 O88", "side_Å": 12.32, "film's_density_g/cm³": 5.98}, "site": "cell 4, site 138 (SnZn3), an O that was chosen at random, apart from its cell's others", "charges": [{"charge": "+2", "start": {"vacant_O_site_in_the_perfect_film": {"its_metals_(and_how_many_O_each_has)": "Zn at 1.98 Å (4 O), Sn at 2.02 Å (6 O), Zn at 2.03 Å (4 O), Zn at 2.20 Å (5 O)", "Bader_charge_e": -1.27, "electron's_potential_energy_over_the_mean_at_O_eV": -0.34}}, "search": "11 relaxations at neighbouring places, 43 NEBs and 47 saddles", "hops": [{"hop": "the vacancy moves", "saddles_on_the_way": 2, "film's_change": {"furthest_move": "Zn by 2.06 Å", "move_over_0.5_Å": "7 Zn and 4 O", "bonds_broken": "1 Sn–O and 8 Zn–O", "bonds_made": "8 Zn–O"}, "saddle": {"its_unstable_mode_moves_most": "O", "moving_O's_metals": "Zn at 1.83 Å (3 O), Zn at 2.01 Å (4 O), Sn at 2.05 Å (6 O)", "atoms_within_3.5_Å_of_the_moving_O_xyz": "O 0.00 0.00 0.00; Zn 1.61 -0.31 -0.80; Zn -1.04 -1.55 -0.77; Sn -0.19 1.87 0.84; O -2.23 1.36 0.18; O -0.17 2.63 -1.10; O -2.19 -1.89 0.70; Zn -2.76 -0.21 1.42; Sn -1.76 1.57 -2.04; O 1.69 2.23 1.53; Zn 0.17 -0.52 3.15; O -0.69 1.50 2.78; O 2.36 1.20 -1.90; O 0.06 -2.97 -1.44; O 3.19 -1.26 -0.68", "imaginary_wavenumber_cm⁻¹": 34}, "end": {"metals_about_the_emptied_site": "SnZn2"}, "end_over_the_start_eV": {"r²SCAN": 0.33, "HSE06": 0.29, "DD-PBE0": 0.28, "HISS": 0.13}, "barrier's_range_across_methods": {"eV": 0.04, "percent_of_their_mean": 5}, "zero-point_change_eV": 0.01, "rates": {"100 °C": {"prefactor_THz": 20.0, "log10_of_the_rate_per_second": {"r²SCAN": 3.0, "HSE06": 2.9, "DD-PBE0": 2.8, "HISS": 3.3}, "range_in_decades": 0.5}, "250 °C": {"prefactor_THz": 23.0, "log10_of_the_rate_per_second": {"r²SCAN": 6.1, "HSE06": 5.9, "DD-PBE0": 5.9, "HISS": 6.2}, "range_in_decades": 0.3}, "400 °C": {"prefactor_THz": 25.0, "log10_of_the_rate_per_second": {"r²SCAN": 7.7, "HSE06": 7.6, "DD-PBE0": 7.6, "HISS": 7.8}, "range_in_decades": 0.3}}, "notes": ["At the saddle, relaxing in HSE06 led to another structure, with a move of 0.9 Å, so that has no value.", "At the end, relaxing in HSE06 led to another structure, with a move of 0.8 Å, so that has no value."]}, {"hop": "the vacancy moves", "saddles_on_the_way": 4, "at_the_highest": "a rearrangement on the way", "film's_change": {"furthest_move": "O by 1.78 Å", "move_over_0.5_Å": "2 O and 6 Zn", "bonds_broken": "8 Zn–O", "bonds_made": "8 Zn–O"}, "saddle": {"its_unstable_mode_moves_most": "O", "moving_O's_metals": "Sn at 1.97 Å (6 O), Zn at 2.02 Å (5 O), Zn at 2.08 Å (4 O)", "atoms_within_3.5_Å_of_the_moving_O_xyz": "O 0.00 0.00 0.00; Sn -1.73 0.92 -0.11; Zn 1.52 -0.17 1.32; Zn 0.02 -1.00 -1.82; Zn 1.47 1.76 -1.23; O 2.61 0.34 -0.71; Zn -1.07 -1.75 1.91; O -1.82 0.83 1.97; O -1.89 -0.88 -1.95; O 0.43 -1.14 2.80; O -1.65 1.69 -2.05; O 0.95 0.42 -2.96; O 1.57 -2.10 -1.80", "imaginary_wavenumber_cm⁻¹": 105}, "end": {"metals_about_the_emptied_site": "SnZn3"}, "end_over_the_start_eV": {"HSE06": 0.69, "DD-PBE0": 0.67, "HISS": 0.48, "HSE06, relaxed": 0.69}, "barrier_eV": {"r²SCAN": 0.97, "HSE06": 0.91, "DD-PBE0": 0.9, "HSE06, relaxed": 0.92}, "barrier's_range_across_methods": {"eV": 0.2, "percent_of_their_mean": 22}, "zero-point_change_eV": 0.05, "rates": {"100 °C": {"prefactor_THz": 8.2, "log10_of_the_rate_per_second": {"r²SCAN": -0.2, "HSE06": 0.6, "DD-PBE0": 0.7, "HISS": 2.5, "HSE06, relaxed": 0.5}, "range_in_decades": 2.7}, "250 °C": {"prefactor_THz": 12.0, "log10_of_the_rate_per_second": {"r²SCAN": 3.7, "HSE06": 4.3, "DD-PBE0": 4.4, "HISS": 5.7, "HSE06, relaxed": 4.2}, "range_in_decades": 1.9}, "400 °C": {"prefactor_THz": 14.0, "log10_of_the_rate_per_second": {"r²SCAN": 5.9, "HSE06": 6.3, "DD-PBE0": 6.4, "HISS": 7.4, "HSE06, relaxed": 6.3}, "range_in_decades": 1.5}}}, {"hop": "the vacancy moves", "saddles_on_the_way": 2, "film's_change": {"furthest_move": "O by 2.35 Å", "move_over_0.5_Å": "3 O and 3 Zn", "bonds_broken": "1 Sn–O and 5 Zn–O", "bonds_made": "5 Zn–O"}, "saddle": {"its_unstable_mode_moves_most": "O", "moving_O's_metals": "Zn at 1.89 Å (4 O), Sn at 1.91 Å (6 O)", "atoms_within_3.5_Å_of_the_moving_O_xyz": "O 0.00 0.00 0.00; Zn 0.22 -1.79 0.58; Sn -0.34 1.02 -1.58; O 1.80 -1.26 1.59; O 1.17 2.29 -0.99; Zn 2.82 -0.26 0.16; O -1.79 -2.00 0.99; Zn 1.05 0.08 2.75; O -2.42 0.38 -1.90; O -1.50 2.58 -0.84; Zn -2.87 -1.19 -0.71; Zn 1.77 2.51 0.88; Sn -1.83 2.63 1.17; O -0.59 -0.82 -3.35", "imaginary_wavenumber_cm⁻¹": 74}, "end": {"metals_about_the_emptied_site": "Sn2Zn"}, "end_over_the_start_eV": {"HSE06": 0.7, "DD-PBE0": 0.69, "HISS": 0.53, "HSE06, relaxed": 0.7}, "barrier_eV": {"r²SCAN": 1.0, "HSE06": 0.95, "DD-PBE0": 0.93, "HSE06, relaxed": 0.95}, "barrier's_range_across_methods": {"eV": 0.24, "percent_of_their_mean": 26}, "zero-point_change_eV": 0.07, "rates": {"100 °C": {"prefactor_THz": 0.46, "log10_of_the_rate_per_second": {"r²SCAN": -1.9, "HSE06": -1.1, "DD-PBE0": -0.9, "HISS": 1.4, "HSE06, relaxed": -1.1}, "range_in_decades": 3.3}, "250 °C": {"prefactor_THz": 0.67, "log10_of_the_rate_per_second": {"r²SCAN": 2.2, "HSE06": 2.7, "DD-PBE0": 2.9, "HISS": 4.5, "HSE06, relaxed": 2.7}, "range_in_decades": 2.3}, "400 °C": {"prefactor_THz": 0.79, "log10_of_the_rate_per_second": {"r²SCAN": 4.4, "HSE06": 4.8, "DD-PBE0": 4.9, "HISS": 6.2, "HSE06, relaxed": 4.8}, "range_in_decades": 1.8}}}], "notes": ["The search ended while the defect was still finding lower forms, so few of this one's hops were tried."]}, {"charge": "0", "start": {"vacant_O_site_in_the_perfect_film": {"its_metals_(and_how_many_O_each_has)": "Zn at 1.98 Å (4 O), Sn at 2.02 Å (6 O), Zn at 2.03 Å (4 O), Zn at 2.20 Å (5 O)", "Bader_charge_e": -1.27, "electron's_potential_energy_over_the_mean_at_O_eV": -0.34}, "trapped_electrons": {"of_the_highest_filled_level": "Sn with 5 O has 24% (and gains 0.90 e), Zn with 3 O has 11% (and gains 0.20 e)", "closest_of_those_metals": "Sn–Zn at 2.84 Å, against 3.28 in the perfect film"}}, "search": "12 relaxations at neighbouring places, 14 NEBs and 14 saddles", "ionising": "It can give electrons to the conduction band. In r²SCAN the lowest such way found has its top 0.65 eV over the start. That is only an upper bound, and has no rate, since the band lies well over its true edge at this k-point. That way is lower than any hop that was found at this charge, so in r²SCAN it would probably ionise first.", "hops": [{"hop": "the vacancy moves", "saddles_on_the_way": 1, "film's_change": {"furthest_move": "O by 2.48 Å", "move_over_0.5_Å": "1 O and 1 Zn", "bonds_broken": "2 Sn–O and 2 Zn–O", "bonds_made": "3 Zn–O"}, "saddle": {"its_unstable_mode_moves_most": "O", "moving_O's_metals": "Sn at 1.98 Å (5 O), Zn at 2.03 Å (4 O), Sn at 2.56 Å (6 O)", "atoms_within_3.5_Å_of_the_moving_O_xyz": "O 0.00 0.00 0.00; Sn 0.00 0.81 -1.81; Zn 0.49 -1.96 0.23; Sn -1.26 2.01 0.94; Zn 1.35 -0.21 2.33; O -1.44 -2.32 0.65; O 1.57 2.00 -1.28; O 2.13 -1.52 1.15; O -1.17 2.41 -1.25; O -2.01 0.07 -2.24; Zn -2.47 -1.50 -1.06; Zn 2.22 2.25 0.57; O -0.37 -0.86 3.15; Zn 3.28 -0.55 -0.19; O 0.59 3.02 1.29", "imaginary_wavenumber_cm⁻¹": 218}, "end": {"trapped_electrons": {"of_the_highest_filled_level": "Sn with 4 O has 30% (and gains 1.03 e)"}, "metals_about_the_emptied_site": "Sn2Zn"}, "end_over_the_start_eV": {"r²SCAN": 0.31, "HSE06": 0.29, "DD-PBE0": 0.29, "HISS": 0.23, "HSE06, relaxed": 0.29}, "barrier_eV": {"r²SCAN": 1.31, "HSE06": 1.6, "DD-PBE0": 1.71, "HISS": 2.11, "HSE06, relaxed": 1.59}, "barrier's_range_across_methods": {"eV": 0.8, "percent_of_their_mean": 48}, "zero-point_change_eV": -0.07, "rates": {"100 °C": {"prefactor_THz": 240.0, "log10_of_the_rate_per_second": {"DD-PBE0": -8.7}}, "250 °C": {"prefactor_THz": 190.0, "log10_of_the_rate_per_second": {"DD-PBE0": -2.2}}, "400 °C": {"prefactor_THz": 170.0, "log10_of_the_rate_per_second": {"DD-PBE0": 1.4}}}, "notes": ["At the saddle, in r²SCAN, HSE06, HISS and relaxed HSE06, the highest filled level lies over the conduction edge or within 0.3 eV of it, so in a larger cell the band may take its electrons."]}, {"hop": "the vacancy moves", "saddles_on_the_way": 1, "film's_change": {"furthest_move": "O by 3.39 Å", "move_over_0.5_Å": "3 O, 5 Zn and 1 Sn", "bonds_broken": "2 Sn–O and 6 Zn–O", "bonds_made": "2 Sn–O and 5 Zn–O"}, "saddle": {"its_unstable_mode_moves_most": "O", "moving_O's_metals": "Zn at 1.90 Å (4 O), Zn at 1.99 Å (4 O), Zn at 2.00 Å (5 O)", "atoms_within_3.5_Å_of_the_moving_O_xyz": "O 0.00 0.00 0.00; Zn -0.31 0.65 1.76; Zn -1.06 -0.75 -1.51; Zn 1.02 0.90 -1.46; O -0.79 0.85 -2.50; Sn -0.55 2.87 -0.28; O -2.70 -1.08 -0.45; O -2.07 -0.16 2.09; O 1.37 0.54 2.75; O 2.49 -0.34 -1.92; Sn -2.03 -2.07 1.36; O -1.01 2.54 1.73; Zn 2.54 1.62 1.35; Zn -3.25 0.66 0.13; O 1.55 -2.91 -0.65; O 2.69 1.91 -0.66; O -0.45 -2.26 -2.56", "imaginary_wavenumber_cm⁻¹": 133}, "end": {"trapped_electrons": {"of_the_highest_filled_level": "Sn with 5 O has 31% (and gains 1.05 e)"}, "metals_about_the_emptied_site": "Sn2Zn"}, "end_over_the_start_eV": {"r²SCAN": 0.07, "HSE06": 0.12, "DD-PBE0": 0.12, "HISS": 0.11, "HSE06, relaxed": 0.1}, "barrier_eV": {"r²SCAN": 1.97, "HSE06": 2.32, "DD-PBE0": 2.44, "HISS": 2.8, "HSE06, relaxed": 2.3}, "barrier's_range_across_methods": {"eV": 0.83, "percent_of_their_mean": 35}, "zero-point_change_eV": -0.04, "rates": {"100 °C": {"prefactor_THz": 68.0, "log10_of_the_rate_per_second": {"DD-PBE0": -19.2}}, "250 °C": {"prefactor_THz": 61.0, "log10_of_the_rate_per_second": {"DD-PBE0": -9.8}}, "400 °C": {"prefactor_THz": 58.0, "log10_of_the_rate_per_second": {"DD-PBE0": -4.5}}}, "notes": ["At the saddle, in r²SCAN, HSE06, HISS and relaxed HSE06, the highest filled level lies over the conduction edge or within 0.3 eV of it, so in a larger cell the band may take its electrons.", "At the saddle, in HISS, two electrons are unpaired, though the structure was found without spin.", "At the saddle, the program warns of gap_may_close in HISS."]}], "notes": ["The search went on past any minimum in which its electrons stayed on the same two metals, or in the same lone pair of a Sn, Sb or Ge, and counted that as its own site."]}], "note_on_the_runs": "A run of rough relaxations has up to four, with the time of all and the steps of the longest.", "run_times": ["rough r²SCAN relaxations of a search, in our DFT code, 6 runs (153 atoms): 411 to 2,458 s each on 4 vCPUs (AMD EPYC, Intel Xeon).", "rough r²SCAN bands, with their saddles and descents, in our DFT code, 57 runs (153 atoms): 137 to 5,463 s each on 4 vCPUs (AMD EPYC, AMD EPYC 9755, Intel Xeon).", "r²SCAN saddle search and single point, in our DFT code, 7 runs (153 atoms): 147 to 1,027 s each on 8 vCPUs (AMD EPYC, AMD EPYC 9755, Intel Xeon).", "single points in HSE06, DD-PBE0, HISS, with the search for lower states, in our DFT code, 10 runs (153 atoms): 34 to 177 s each on one H100.", "HSE06 saddle search and single point, in our DFT code, 5 runs (153 atoms): 26 to 61 s each on one H100.", "r²SCAN relaxation and single point, in our DFT code, 5 runs (153 atoms): 118 to 294 s each on 8 vCPUs (AMD EPYC, Intel Xeon).", "HSE06 relaxation and single point, in our DFT code, 5 runs (153 atoms): 21 to 32 s each on one H100.", "the whole cell's rough r²SCAN force constants, by finite differences, in our DFT code, 8 runs (153 atoms): 132 to 192 s each on one H100.", "single points in r²SCAN, HSE06, DD-PBE0, HISS, with the search for lower states, in our DFT code, 2 runs (153 atoms): 36 to 55 s each on one H100."]}